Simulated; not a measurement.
{"formula": "NbNi6In", "space_group": "P4/mmm", "property": "Bader charges", "method": {"name": "r²SCAN, with Bader's analysis of the density", "program": "our DFT code", "known_error": "In our tests on over 100 crystals, our DFT code's and VASP's mean charges of an element differed by 0.01 e in the median, and by about 0.3 e at most, in perchlorates, where our DFT code's match a calculation with all the electrons."}, "notes": ["Sites are numbered by element in the order of the structure's list, and are given only where an element's atoms differ by 0.05 e or more.", "A Bader charge is not an oxidation state: in a salt it's usually smaller, and in an alloy it also counts how the atoms share the space.", "Our own script averages the atoms' charges, and gives any maximum of the density on a bond between two like atoms of a non-metal or metalloid to those atoms.", "Electrons between the atoms, as in an electride, count as an atom's unless the density has a maximum there."], "values": {"mean_charges_e": {"Nb": 1.28, "Ni": -0.3, "In": 0.53}, "charges_of_unlike_sites_e": {"Ni1": -0.38, "Ni2": -0.21, "Ni3": -0.31}, "mean_basin_volumes_Å3": {"Nb": 12.1, "Ni": 12.0, "In": 14.2}}, "structure": {"cell": {"a": 3.667, "c": 7.309}, "sites": [["Nb", "1a", 0, 0, 0], ["Ni", "1c", 0.5, 0.5, 0], ["Ni", "1d", 0.5, 0.5, 0.5], ["Ni", "4i", 0, 0.5, 0.2406], ["In", "1b", 0, 0, 0.5]], "relaxed_in": "r²SCAN", "starting_structure": "a guess, made by putting other elements into a structure that a learned potential had relaxed, and scaling its cell"}, "ground_state": {"method": "r²SCAN", "program": "our DFT code", "energy_above_hull_meV_per_atom": 0, "magnetic_order": "none"}, "run_times": {"this_property": ["Our DFT code, r²SCAN single point with Bader charges (8 atoms, 968 k-points): 30 s on 4 vCPUs (Intel Xeon)."]}}